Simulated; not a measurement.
{"formula": "Ca5Sn2Bi6", "space_group": "Pbam", "property": "orbital make-up of the electronic states", "method": {"name": "r²SCAN+rVV10, with Löwdin's projections of the states", "program": "our DFT code", "known_error": "In our tests on 61 crystals, our DFT code and VASP agreed within 0.05 eV on a centre and 1 point on a share nine times in ten, but another choice of orbitals often changes a share by 10 to 60% of itself, and typically moves a centre by 0.1 eV, or by 0.3 for an early metal's d and 0.7 for a metal's p."}, "notes": ["Our DFT code projects the states on free atoms' orbitals, made orthogonal by Löwdin's method, and our own script averages over energy, so counts and shares are approximate.", "A shell's centre is the mean energy of the middle 80% of its filled states, over all its element's atoms, and its marks are the means around their 10% and 90% points. Its count includes its share of the bonds, so a formally empty shell has one too.", "Energies are from the Fermi level, and states are counted down to −17 eV. A shell may have gaps between its marks, so its centre is a mean and needn't be a level. Weight in a distant band can pull a mark far out, and the centre too.", "Densities of states are of both spins, and are converged to about 5%, except beside narrow peaks and in dips. Those at the Fermi level are averaged over about 0.1 eV, so beside a steep edge they take in its tail.", "The rest of the states lies in shells that aren't named, such as most elements' outer s, or in no orbital, as between the atoms. Most metals' empty p shells aren't projected on, so their neighbours' counts and shares take in part of that weight.", "The empty d shell of Ca is projected on for the shares, and not for the counts.", "The d shell of Ca is wide enough to take in part of the neighbours' states, so its weight at the Fermi level can be too high.", "These states are calculated without spin–orbit coupling, which would split Bi 6p and Sn 5p.", "The remaining notes are on the crystal's structure and ground state.", "The ground state's band edges weren't searched for again with spin–orbit coupling, so its gap with that may be too wide. The ground state's two gaps alone don't show whether spin–orbit coupling has inverted the bands."], "caution": "The crystal's structure or ground state is in some doubt; see the notes after the results.", "values": {"filled_shells": {"Sn 5s": {"electrons_per_atom": 1.5, "centre_eV": -7.91, "lower_mark_eV": -11.8, "upper_mark_eV": -5.3}, "Sn 5p": {"electrons_per_atom": 2.7, "centre_eV": null, "lower_mark_eV": null, "upper_mark_eV": -1.5}, "Bi 6s": {"electrons_per_atom": 1.8, "centre_eV": -11.01, "lower_mark_eV": -11.9, "upper_mark_eV": -7.5}, "Bi 6p": {"electrons_per_atom": 4.1, "centre_eV": -2.36, "lower_mark_eV": -4.6, "upper_mark_eV": -0.9}}, "states_at_the_fermi_level_per_eV_per_atom": 0.021, "mean_states_per_eV_per_atom_in_ranges_from_the_fermi_level": {"−1.5 to 0 eV": 0.42, "−0.3 to 0 eV": 0.058, "0 to 0.3 eV": 0.16, "0 to 1.5 eV": 0.45}, "shares_at_the_fermi_level_percent": {"Bi 6p": 56, "Ca 3d": 19, "Sn 5s": 11, "Sn 5p": 6, "Bi 6s": 2, "the rest": 7}, "states_at_the_fermi_level_per_eV_per_atom_of_its_element": {"Ca 3d": 0.01, "Sn 5s": 0.014, "Sn 5p": 0.008, "Bi 6s": 0.001, "Bi 6p": 0.025}}, "structure": {"cell": {"a": 12.974, "b": 14.179, "c": 4.55}, "sites": [["Ca", "2a", 0, 0, 0], ["Ca", "4g", 0.1412, 0.2443, 0], ["Ca", "4g", 0.1466, 0.551, 0], ["Sn", "4h", 0.2061, 0.8808, 0.5], ["Bi", "4g", 0.1072, 0.7825, 0], ["Bi", "4h", 0.0649, 0.3939, 0.5], ["Bi", "4h", 0.1637, 0.0831, 0.5]], "relaxed_in": "r²SCAN+rVV10", "starting_structure": "a guess, made by putting other elements into another crystal's structure, and relaxing or resizing it with learned potentials"}, "ground_state": {"method": "r²SCAN+rVV10", "program": "our DFT code", "energy_above_hull_meV_per_atom": 9, "magnetic_order": "none"}, "notes_on_the_results": {"notes": ["Part of Sn 5p lies far down, among the s bands, which pull its lower mark down to −9.8 eV, and can pull its centre too, which comes out at −3.62 eV, so neither is given as a value.", "Within 1.5 eV of the Fermi level the density of states, per eV and atom and averaged over about 0.1 eV, is highest (0.80) at −1.30 eV. Within 1.5 eV of the Fermi level it is lowest (0.016) at −0.05 eV.", "The remaining notes are on the crystal's structure and ground state.", "The ground state's bands, in r²SCAN+rVV10, touch or overlap only slightly, and that functional can close a real gap."]}, "run_times": {"this_property": ["Our DFT code, r²SCAN+rVV10 single point with density of states, 2 runs (26 atoms, 72 k-points, 375-point k-mesh for the density of states): 1.8 to 4.0 min each on 16 vCPUs (Intel Xeon).", "Of these, the runs added for the analysis of the shells (methods run: r²SCAN+rVV10) used 29 vCPU-minutes.", "Of these, the runs added for the analysis of the Fermi level (methods run: r²SCAN+rVV10) used 65 vCPU-minutes.", "A calculation may also rest on runs that weren't added for it."]}}